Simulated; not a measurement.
{"series": "Single impacts of Ar on α-cristobalite SiO₂(101) with 4.9 OCH₃ per nm², along the normal, aimed at point 1 of an evenly scattered sequence", "what_changes": "the impact's energy", "about": "These values are gathered from the members' own records, and the series may have further members that aren't given here. A pair of members is compared in the methods that have both. The methods disagree on it if two put it in opposite orders, each by more than any stated margin, and it's otherwise too close to tell if one is within that margin. Signs are counted likewise. A percentage is null where the mean size is within the margin. Agreement between methods doesn't show that they're right.", "quantities": [{"quantity": "the share of its energy that the projectile takes away, in %", "methods_and_checks": ["Each value is from one trajectory of a neutral atom into a slab at rest, by Born–Oppenheimer dynamics in VASP in the functional that is named. It hasn't been checked against measurements. The periodic cells are small, which can change what leaves and the damage. Such cells were tested against much larger ones with Ar, on a learned potential. Where either cell lost an atom off its top, both lost as many in about 70%. The counts of broken bonds differed by 28% of their mean. Bonds are judged by distance."], "members": [{"member": "25 eV", "note": "In r²SCAN: The Ar is still trapped at the end, and once relaxed lies 3.5 Å beneath the host's top, 2.58 Å from the nearest O. Nothing leaves within 312 fs. Once relaxed, atoms of the slab that have moved by over 1 Å: 11 H (the deepest began 0.5 Å above the host's top), of which 9 took a like atom's place (9 with no change of bonds, as when a group turns). The furthest move is 2.20 Å. Bonds between its remaining atoms that are broken: none. New ones: none. Its own record lists a doubt.", "r²SCAN": 0.0}, {"member": "50 eV", "note": "In r²SCAN: The Ar hasn't left by the end, when it's 4.2 Å beneath the host's top, with 0.1 eV of kinetic energy. Nothing leaves within 279 fs. The impact reaches the slab's back, so the slab wasn't relaxed. Its own record lists a doubt.", "r²SCAN": 0.0}]}, {"quantity": "the projectile's greatest depth beneath the host's highest atom, in Å", "methods_and_checks": ["Each value is from one trajectory of a neutral atom into a slab at rest, by Born–Oppenheimer dynamics in VASP in the functional that is named. It hasn't been checked against measurements."], "members": [{"member": "25 eV", "note": "Its own record lists a doubt.", "r²SCAN": 4.81}, {"member": "50 eV", "note": "Its own record lists a doubt.", "r²SCAN": 5.29}]}, {"quantity": "the greatest kinetic energy of any of the slab's atoms, in eV", "methods_and_checks": ["Each value is from one trajectory of a neutral atom into a slab at rest, by Born–Oppenheimer dynamics in VASP in the functional that is named. It hasn't been checked against measurements."], "members": [{"member": "25 eV", "note": "Its own record lists a doubt.", "r²SCAN": 2.23}, {"member": "50 eV", "note": "Its own record lists a doubt.", "r²SCAN": 6.93}]}, {"quantity": "the potential energy at the step with the greatest force on the projectile, in eV", "methods_and_checks": ["Single points in VASP on structures from one r²SCAN trajectory for each member, counted from the slab at rest and the projectile far away. All the methods share those structures, and what an impact leaves is partly chance, so their agreement doesn't make a jump between members a trend. No such energy has been checked against a measurement."], "members": [{"member": "25 eV", "note": "Its own record lists a doubt.", "r²SCAN": 12.81, "r²SCAN+rVV10": 12.51, "PBEsol": 11.73, "RPBE": 13.27}, {"member": "50 eV", "note": "Its own record lists a doubt.", "r²SCAN": 27.25, "r²SCAN+rVV10": 27.04, "PBEsol": 26.11, "RPBE": 28.02}], "agreement": {"margin": 0.2, "all methods": {"on_each_member's_sign": {"agree": 2, "disagree": 0}, "on_each_pair's_order": {"agree": 1, "disagree": 0}}, "r²SCAN+rVV10 against r²SCAN": {"on_each_member's_sign": {"agree": 2, "disagree": 0}, "on_each_pair's_order": {"agree": 1, "disagree": 0}, "mean_difference": -0.255, "mean_absolute_difference_as_percent_of_the_mean_size": 1.3, "mean_absolute_difference_in_changes_between_members_as_percent_of_their_mean_size": 0.6}, "PBEsol against r²SCAN": {"on_each_member's_sign": {"agree": 2, "disagree": 0}, "on_each_pair's_order": {"agree": 1, "disagree": 0}, "mean_difference": -1.11, "mean_absolute_difference_as_percent_of_the_mean_size": 5.5, "mean_absolute_difference_in_changes_between_members_as_percent_of_their_mean_size": 0.4}, "RPBE against r²SCAN": {"on_each_member's_sign": {"agree": 2, "disagree": 0}, "on_each_pair's_order": {"agree": 1, "disagree": 0}, "mean_difference": 0.615, "mean_absolute_difference_as_percent_of_the_mean_size": 3.1, "mean_absolute_difference_in_changes_between_members_as_percent_of_their_mean_size": 2.1}}}]}